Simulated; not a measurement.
{"subject": "Segregation of Zr to the Σ7 (321)[-111] symmetric tilt boundary of Mo (bcc)", "series": ["Guests at the Σ7 (321)[-111] symmetric tilt boundary of Mo (bcc), in which the guest changes", "Zr at the grain boundaries of Mo (bcc), in which the boundary changes", "Zr at the Σ7 (321)[-111] symmetric tilt boundary of bcc metals, in which the host changes"], "method": "Plane-wave PAW r²SCAN, at a cutoff of 450 eV, with no spin–orbit coupling, zero-point energy or entropy. The periodic cell has 150 sites and one guest for every 0.93 nm² of the boundary, 9.3 Å from its images. Its size is fixed, and its second boundary, whose atoms are held, is 12.9 Å away. The learned potential PET-MAD proposed forms at the boundary from 24 starts. r²SCAN relaxed 7 of those forms, mostly the likeliest to be lowest. The perfect crystal, in a cell of 128 sites, was searched likewise. The starts had the guest both on sites and in holes, and an atom that it replaces goes to the perfect crystal. A guest beside a vacancy wasn't tried, and a large one may lie lower there. Relaxations ran to 0.015 eV/Å, looser than the program's default, on 4 k-points with a Gaussian smearing of 0.25 eV. Each energy is a single point on 26 k-points, at a smearing of 0.15 eV, with a search for lower electronic states, extrapolated to no smearing. In those the program solves a few k-points and interpolates to the rest, which isn't its default, and the search's trials take a coarser mesh. The other cells' meshes are about as dense. The other methods are such single points on r²SCAN's lowest structures, scaled to their own volume of Mo: PBEsol (300 eV, lengths × 0.9932) and RPBE (300 eV, lengths × 1.008). Neighbours are an element's atoms up to 1.25 times as far as its nearest. A segregation energy is a form's energy less that of the guest's lowest form in the perfect crystal, so a negative one means that the boundary binds it. Whether the guest would dissolve or precipitate isn't tested.", "known_errors": "In our tests on 14 cases in metals, twice the area moved the lowest segregation energy by 0.04 eV on average (6% of the mean size, and at most 0.20 eV), and the change in the work of separation by 0.05 eV on average (5% of the mean size, and at most 0.39 eV). Harder searches on other potentials found a form over 0.05 eV lower, in the bulk or at the boundary, in none of 40 random cases, and on the faces in 1 of 40.", "lab_check": "This sort missed its lab check, of segregation energies in metals. Differences between guests' enthalpies in one metal were off by 0.43 eV, or 139% of their measured size. The median of three of our higher-energy boundaries stood for a polycrystal. Ours is the lowest site's energy at 0 K, while a measurement is made hot, and averages over many sites.", "clean_boundary": {"method": "r²SCAN", "crystal": "bcc", "sigma": 7, "disorientation_deg": 38.21, "energy_J_m2": 1.988, "excess_volume_A": 0.24, "work_of_separation_J_m2": 4.53, "roomiest_hole_radius_A": 2.08, "roomiest_hole_radius_in_the_bulk_A": 1.76, "repeat_in_coincidence_cells": 1, "found_by": "A search of 2,444 trials on interatomic potentials, ranked by the learned PET-MAD, varied the grains' slide, the boundary's number of atoms and its repeat, at the crystal's composition. r²SCAN relaxed the lowest candidates, and this is the lowest of those that ended soundly, or the simplest that ties with it."}, "in_the_perfect_crystal": [{"form": "in place of Mo", "r²SCAN": {"site_without_the_guest": {"neighbours": "14 Mo at a mean 2.91 Å", "Voronoi_volume_A3": 15.6}, "guest_to_neighbours_A": {"Mo": [2.78, 2.78, 2.78, 2.78, 2.78, 2.78, 2.78, 2.78, 3.17, 3.17, 3.17, 3.17, 3.17, 3.17]}, "guest_Voronoi_volume_A3": 16.4, "largest_move_of_the_host_A": 0.05, "guest_Bader_charge_e": 1.2}}], "at_the_boundary": [{"form": "in place of Mo, 0.9 Å from the plane (the roomiest site)", "such_places_per_nm2": 5.38, "r²SCAN": {"site_without_the_guest": {"neighbours": "12 Mo at a mean 2.96 Å", "Voronoi_volume_A3": 18.0}, "guest_to_neighbours_A": {"Mo": [2.78, 2.82, 2.87, 2.87, 2.94, 3.08, 3.1, 3.13, 3.22, 3.23, 3.28, 3.37, 3.44]}, "guest_Voronoi_volume_A3": 19.5, "largest_move_of_the_host_A": 0.23, "guest_Bader_charge_e": 1.3, "segregation_energy_eV": -0.95}}, {"form": "in place of Mo, 2.3 Å from the plane", "such_places_per_nm2": 5.38, "r²SCAN": {"site_without_the_guest": {"neighbours": "12 Mo at a mean 2.91 Å", "Voronoi_volume_A3": 17.1}, "guest_to_neighbours_A": {"Mo": [2.72, 2.76, 2.79, 2.81, 2.86, 2.97, 3.02, 3.03, 3.15, 3.23, 3.31, 3.36, 3.37]}, "guest_Voronoi_volume_A3": 18.5, "largest_move_of_the_host_A": 0.2, "guest_Bader_charge_e": 1.24, "segregation_energy_eV": -0.47}}, {"form": "in place of Mo, 0.8 Å from the plane", "such_places_per_nm2": 5.38, "r²SCAN": {"site_without_the_guest": {"neighbours": "13 Mo at a mean 2.92 Å", "Voronoi_volume_A3": 16.4}, "guest_to_neighbours_A": {"Mo": [2.77, 2.8, 2.85, 2.85, 2.86, 2.88, 2.89, 2.9, 3.14, 3.16, 3.18, 3.2, 3.33]}, "guest_Voronoi_volume_A3": 17.9, "largest_move_of_the_host_A": 0.19, "guest_Bader_charge_e": 1.19, "segregation_energy_eV": -0.2}}, {"form": "in place of Mo, 3.6 Å from the plane", "such_places_per_nm2": 5.38, "r²SCAN": {"site_without_the_guest": {"neighbours": "14 Mo at a mean 2.92 Å", "Voronoi_volume_A3": 15.8}, "guest_to_neighbours_A": {"Mo": [2.7, 2.72, 2.78, 2.78, 2.81, 2.82, 2.83, 2.97, 3.1, 3.11, 3.18, 3.19, 3.22, 3.27]}, "guest_Voronoi_volume_A3": 16.7, "largest_move_of_the_host_A": 0.13, "guest_Bader_charge_e": 1.2, "segregation_energy_eV": 0.0}}, {"form": "in place of Mo, 2.0 Å from the plane", "such_places_per_nm2": 5.38, "r²SCAN": {"site_without_the_guest": {"neighbours": "13 Mo at a mean 2.88 Å", "Voronoi_volume_A3": 15.7}, "guest_to_neighbours_A": {"Mo": [2.72, 2.76, 2.78, 2.79, 2.81, 2.83, 2.84, 2.87, 3.07, 3.14, 3.15, 3.2, 3.27]}, "guest_Voronoi_volume_A3": 16.9, "largest_move_of_the_host_A": 0.14, "guest_Bader_charge_e": 1.18, "segregation_energy_eV": 0.04}}, {"form": "in place of Mo, 2.9 Å from the plane", "such_places_per_nm2": 5.38, "r²SCAN": {"site_without_the_guest": {"neighbours": "13 Mo at a mean 2.88 Å", "Voronoi_volume_A3": 15.5}, "guest_to_neighbours_A": {"Mo": [2.64, 2.72, 2.74, 2.77, 2.78, 2.8, 2.84, 2.94, 3.06, 3.11, 3.14, 3.18, 3.23]}, "guest_Voronoi_volume_A3": 16.4, "largest_move_of_the_host_A": 0.08, "guest_Bader_charge_e": 1.16, "segregation_energy_eV": 0.11}}, {"form": "in place of Mo, 0.5 Å from the plane (the tightest site)", "such_places_per_nm2": 5.38, "r²SCAN": {"site_without_the_guest": {"neighbours": "11 Mo at a mean 2.80 Å", "Voronoi_volume_A3": 15.5}, "guest_to_neighbours_A": {"Mo": [2.55, 2.68, 2.77, 2.79, 2.8, 2.8, 2.9, 2.93, 3.09, 3.1, 3.16]}, "guest_Voronoi_volume_A3": 16.9, "largest_move_of_the_host_A": 0.19, "guest_Bader_charge_e": 1.05, "segregation_energy_eV": 0.37}}], "lowest_form": {"segregation_energy_eV": {"r²SCAN": -0.95, "PBEsol": -0.89, "RPBE": -0.87}, "agreement": "The methods agree on the sign. In r²SCAN, PBEsol and RPBE the boundary binds the guest. They span 0.08 eV, or 8% of the largest."}, "cohesion": {"method": "The cell is parted at the weakest cut that was found for the clean boundary (others may be as weak) by 13 Å of vacuum, with a dipole correction, and relaxed. The change in the work of separation is the guest's energy on the faces less that in its lowest form at the boundary (Rice and Wang's measure), so a positive one strengthens it and a negative one embrittles it. This is ideal brittle parting, with no plasticity, and it matters only as far as the guest gathers there. r²SCAN relaxed 4 of the potential's forms on the faces.", "lab_check": "This sort passed its lab check, of the sign of a guest's effect on cohesion in metals. Most of those measurements are loose, and the size of the change is unchecked.", "with_the_guest_in_its_lowest_form_on_or_just_under_either_face": {"form": "in place of Mo, 0.3 Å beyond the outermost plane of a face", "r²SCAN": {"site_without_the_guest": {"neighbours": "8 Mo at a mean 2.80 Å"}, "guest_off_that_site_A": 0.32, "guest_to_neighbours_A": {"Mo": [2.79, 2.81, 2.82, 2.88, 2.89, 3.12, 3.21, 3.24]}, "largest_move_of_the_host_A": 0.12, "guest_Bader_charge_e": 0.93, "change_in_work_function_eV": -0.23, "segregation_energy_eV": -1.04}, "change_in_work_of_separation_eV_per_guest": {"r²SCAN": -0.09, "PBEsol": -0.14, "RPBE": -0.03}, "at_this_coverage": {"r²SCAN": {"J_m2": -0.02, "percent_of_the_clean_work": -0.3}}, "agreement": "In r²SCAN and PBEsol it lowers the work of separation of the boundary. In RPBE the value is within 0.05 eV of zero. They span 0.11 eV, or 79% of the largest."}, "with_the_guest_left_where_that_cut_finds_it": {"form": "in place of Mo, 0.4 Å beneath the outermost plane of a face, though open to the vacuum", "r²SCAN": {"site_without_the_guest": {"neighbours": "10 Mo at a mean 2.85 Å"}, "guest_off_that_site_A": 0.38, "guest_to_neighbours_A": {"Mo": [2.79, 2.8, 2.84, 2.85, 2.93, 2.98, 3.14, 3.14, 3.27, 3.33]}, "largest_move_of_the_host_A": 0.11, "guest_Bader_charge_e": 1.12, "change_in_work_function_eV": -0.06, "segregation_energy_eV": -0.94}, "change_in_work_of_separation_eV_per_guest": {"r²SCAN": 0.01, "PBEsol": -0.02, "RPBE": 0.04}, "at_this_coverage": {"r²SCAN": {"J_m2": 0.0, "percent_of_the_clean_work": 0.0}}, "agreement": "In r²SCAN, PBEsol and RPBE the value is within 0.05 eV of zero."}}, "structure": {"about": "The lowest form at the boundary, relaxed in r²SCAN, in Å, from the guest outwards. The boundary is normal to z.", "cell": [[7.276, 6.806, 0.0], [-6.367, 6.806, 0.0], [0.0, 0.0, 25.746]], "atoms": "Zr 0.00 0.00 0.00; Mo -0.96 2.61 -0.10; Mo -2.82 -0.05 0.18; Mo 2.86 -0.07 0.20; Mo 0.94 -2.25 -1.51; Mo 0.92 -2.43 1.37; Mo 0.92 1.91 2.23; Mo 1.79 2.53 -0.11; Mo -0.92 -0.48 2.96; Mo -1.81 -2.20 -1.49; Mo -0.92 -0.25 -3.09; Mo -1.81 -2.37 1.35; Mo 0.87 2.16 -2.43; Mo -1.81 1.91 2.22; Mo 1.80 -0.48 2.95; Mo 1.80 -0.25 -3.07; Mo -1.84 2.14 -2.42; Mo -0.05 -4.37 -0.13; Mo -3.67 2.46 -0.12; Mo 3.65 -2.16 -1.46; Mo 3.63 -2.38 1.38; Mo 0.01 4.45 1.39; Mo 3.64 1.90 2.22; Mo -3.64 -0.48 2.95; Mo -3.65 -0.24 -3.07; Mo 0.00 -2.64 -4.02; Mo 0.01 -2.92 3.85; Mo 3.59 2.16 -2.44; Mo 0.02 4.66 -1.46; Mo 0.01 1.44 4.69; Mo -2.77 -4.32 -0.13; Mo -0.02 1.72 -4.85; Mo -4.53 -2.16 -1.47; Mo -4.54 -2.38 1.37; Mo -0.96 -4.65 -2.46; Mo -4.55 1.91 2.22; Mo -5.42 -0.08 0.23; Mo 4.54 -0.48 2.96; Mo -0.91 -4.91 2.22; Mo 5.47 -0.07 0.20; Mo 4.53 -0.24 -3.06; Mo 2.73 -2.64 -4.01; Mo -2.75 -2.63 -4.01; Mo 1.78 -4.64 -2.44; Mo -2.72 -2.93 3.85; Mo -0.90 3.89 3.87; Mo 2.74 -2.92 3.87; Mo -2.72 1.44 4.69; Mo 2.74 1.43 4.70; Mo 0.91 -0.99 5.51; Mo 1.83 3.88 3.86; Mo 0.89 -0.69 -5.66; Mo 2.71 1.72 -4.86; Mo -2.74 1.73 -4.85; Mo -0.92 4.18 -4.00; Mo -1.82 -0.99 5.50; Mo -1.84 -0.69 -5.65; Mo 1.80 4.18 -4.00; Mo 3.64 -0.99 5.51; Mo 3.62 -0.69 -5.66; Mo -6.37 -0.48 2.96; Mo -6.38 -0.23 -3.06; Mo 0.89 -5.08 -4.86; Mo 0.92 -5.37 4.69; Mo -4.55 -0.99 5.51; Mo 0.91 3.37 6.37; Mo -1.84 -5.08 -4.86; Mo -0.93 -3.11 -6.52; Mo -0.91 -3.44 6.37; Mo -4.57 -0.69 -5.65; Mo 5.47 1.43 4.69; Mo -0.90 0.93 7.23; Mo -1.82 3.37 6.37; Mo 1.80 -3.11 -6.52; Mo 1.82 -3.44 6.37; Mo 1.83 0.93 7.24; Mo -0.93 1.26 -7.37; Mo 0.89 3.69 -6.51; Mo 1.80 1.26 -7.37; Mo -1.84 3.69 -6.51; Mo 0.00 5.82 5.51; Mo 3.64 3.37 6.37; Mo -3.66 -3.11 -6.51; Mo -3.63 0.93 7.23; Mo 0.00 -1.48 8.02; Mo -0.03 -1.16 -8.19; Mo -3.66 1.26 -7.37; Mo -0.02 6.12 -5.65; Mo 2.73 -1.48 8.02; Mo -2.73 -1.48 8.02; Mo 4.55 0.93 7.24; Mo 2.70 -1.16 -8.19; Mo -2.76 -1.16 -8.19; Mo 4.53 1.26 -7.37; Mo -0.02 -5.55 -7.37; Mo 0.01 -5.87 7.24; Mo -0.01 2.85 8.88; Mo -0.03 3.21 -9.02; Mo -0.91 5.33 8.02; Mo 2.72 2.85 8.88; Mo -2.73 2.85 8.88; Mo 0.88 -3.60 -9.03; Mo 0.90 -3.96 8.88; Mo 1.82 5.33 8.02; Mo -1.85 -3.59 -9.02; Mo -1.83 -3.96 8.88; Mo 5.43 -1.16 -8.19; Mo 0.89 0.46 9.85; Mo -5.49 -1.16 -8.19; Mo 2.70 3.21 -9.02; Mo -2.76 3.21 -9.02; Mo 0.90 0.78 -9.93; Mo -1.83 0.46 9.85; Mo -1.83 0.78 -9.93; Mo 3.62 0.46 9.85; Mo 3.63 0.78 -9.93; Mo -0.88 -1.96 10.40; Mo 1.85 -1.96 10.40; Mo -0.93 -1.60 -10.66; Mo -4.56 0.46 9.85; Mo 1.80 -1.60 -10.66; Mo -4.56 0.78 -9.93; Mo -3.61 -1.96 10.40; Mo -3.66 -1.60 -10.66; Mo 0.94 4.85 10.40; Mo 4.58 -1.96 10.40; Mo -0.92 -6.02 -9.93; Mo 4.53 -1.60 -10.66; Mo 6.35 0.46 9.85; Mo -0.95 2.43 11.44; Mo 1.77 2.43 11.44; Mo -0.93 2.72 -11.52; Mo 0.89 5.20 -10.66; Mo 1.80 2.72 -11.52; Mo -0.02 -4.09 -11.52; Mo -0.05 -4.38 11.44; Mo -3.68 2.43 11.44; Mo -3.66 2.72 -11.52; Mo -2.75 -4.09 -11.52; Mo 4.50 2.43 11.44; Mo -0.06 0.40 -12.62; Mo 2.67 0.40 -12.62; Mo -2.79 0.40 -12.62; Mo 0.92 -2.11 12.72; Mo -1.81 -2.11 12.72; Mo 3.65 -2.11 12.72; Mo 0.01 4.69 12.72; Mo -4.54 -2.11 12.72; Mo 5.40 0.40 -12.62; Mo -5.51 0.40 -12.62"}, "run_times": ["relaxations with the learned potential PET-MAD, which propose the guest's sites, 3 runs (128 to 150 atoms): 69 to 171 s each on 16 vCPUs (AMD EPYC, Intel Xeon).", "r²SCAN relaxation, 13 runs (128 to 150 atoms): 177 to 1,469 s each on 8 vCPUs (AMD EPYC, Intel Xeon).", "r²SCAN single point, with a search for lower electronic states, in the DFT code, 9 runs (128 to 150 atoms): 340 to 3,352 s each on 16 vCPUs (AMD EPYC, Intel Xeon).", "PBEsol stresses of the perfect crystal, for its lattice, in the DFT code (1 atoms): 5 s on 16 vCPUs (AMD EPYC).", "PBEsol single point, with a search for lower electronic states, in the DFT code, 2 runs (128 atoms): 144 to 227 s each on 16 vCPUs (AMD EPYC).", "RPBE stresses of the perfect crystal, for its lattice, in the DFT code (1 atoms): 4 s on 16 vCPUs (AMD EPYC).", "RPBE single point, with a search for lower electronic states, in the DFT code, 2 runs (128 atoms): 100 to 154 s each on 16 vCPUs (AMD EPYC, Intel Xeon).", "r²SCAN single point, with a search for lower electronic states, in the DFT code, 2 runs (150 atoms): 36 to 58 s each on one H200.", "PBEsol single point, with a search for lower electronic states, in the DFT code, 3 runs (150 atoms): 21 to 42 s each on one H100.", "PBEsol single point, with a search for lower electronic states, in the DFT code, 2 runs (150 atoms): 22 to 25 s each on one H200.", "RPBE single point, with a search for lower electronic states, in the DFT code, 3 runs (150 atoms): 21 to 37 s each on one H100.", "RPBE single point, with a search for lower electronic states, in the DFT code, 2 runs (150 atoms): 26 to 27 s each on one H200.", "r²SCAN relaxation (150 atoms): 15 s on one H200.", "r²SCAN relaxation, 5 runs (150 to 151 atoms): 19 to 21 s each on one H100.", "r²SCAN single point, with a search for lower electronic states, in the DFT code, 3 runs (150 atoms): 72 to 79 s each on one H100."]}